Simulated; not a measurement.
{"material": "Im-3m Nb(100) on Pcca BiGaO₃(001)", "family": "metals on semiconductors and insulators", "design": {"substrate": "BiGaO3", "film": "Nb", "fit": 1}, "method": "One abrupt interface between two stoichiometric slabs in vacuum, at 0 K, with the film strained to the substrate. Indices are on the axes of each space group's standard setting. Each crystal was relaxed beforehand in r²SCAN+rVV10 in VASP. The learned potential PET-MAD ranked its faces and endings, and with D3 chose the arrangement, and but for magnetic metals and some other magnets set the film's thinning and inner displacements and each slab's far face, which DFT holds as they are. r²SCAN+rVV10 in our DFT code (PAW, 480 eV, dipole correction) relaxed up to 6 Å on each side of the interface, and the same atoms of each slab alone, for up to three pairs of endings. The values are those of the pair with the highest work of separation less the cost of its two cuts, which is the potential's less what the bare slabs gain in DFT. Band edges are those of the unstrained bulk crystals in HSE06, plus any spin–orbit shift from r²SCAN in VASP, lined up by the atoms' potentials in each slab's middle, and followed to the interface along any field there.", "check_against_measurements": {"summary": "The barriers were compared with published measurements on 249 pairs, whatever face was measured and with a pair's two barriers related by its measured gap, and were 0.45 eV off for electrons and 0.53 for holes (root mean square), with the largest misses on wide gaps. Their differences between two substrates under one metal beat predicting none, though for electrons only narrowly without the gaps of over 5 eV, but those between two metals on one substrate didn't: they were 0.44 eV off against 0.38, though 70% of those measured at 0.2 eV or more had the right sign. The works were compared with those of 62 pairs, mostly from liquid drops on ceramics or glass and then raised by 28% (the median by which the solid metals' calculated surface energies exceed their liquids' measured surface tensions), and were 0.76 J/m² too high on average, most of all on nitrides, SiC and diamond, and their differences were worse than predicting none (1.04 against 0.54 J/m²). The dipole is unchecked. Where two metals' barriers were calculated to differ by 0.65 eV or more, the measured difference was typically a third of that, so a ranking of metals is the calculation's, and may not hold in real contacts. The 25 electron barriers that were calculated at 0.6 eV or less, with 1.5 eV or more for holes, were 0.5 eV too low on average. About a fifth of the library was added after this comparison: most of its magnets, ordered alloys and semimetals, every crystal of over 24 atoms, and those with Pr, Nd or a noble gas. Eleven electron barriers with those metals, seven of them Cr's, were then 0.77 eV off, or 0.43 without Cr on BN, which was 2.2 eV too low. Three more were stopped unfinished.", "properties": {"electron barrier": {"bar": "missed, with an error in a change of substrate of 0.63 eV, against a bar of 0.40 and 1.31 for predicting no change", "least_change_taken_as_resolved": "0.65 eV"}, "hole barrier": {"bar": "missed, with an error in a change of substrate of 0.80 eV, against a bar of 0.40 and 1.71 for predicting no change", "least_change_taken_as_resolved": "0.8 eV"}}, "failed": {"a barrier's change between two metals on one substrate": "an error of 0.44 eV, against a bar of 0.40 and 0.38 for predicting no change", "work of separation": "an error in a change of 1.04 J/m², against a bar of 0.45 and 0.54 for predicting no change"}}, "known_limit": "Against measurements of liquid metals on crystals with a gap, this method's works of separation did worse than predicting no change. They are those of ideal, clean faces, and can be many times the measured ones, above all on diamond, SiC and nitrides.", "warnings": ["Nothing tests how far the two crystals would react in time, or whether this interface could be grown. Other faces, endings or oxygen contents can give very different values."], "caution": "Some of these results are doubtful; see the notes after them.", "substrate": {"formula": "BiGaO3", "space_group": "Pcca", "lattice_lengths_A": [5.413, 5.143, 9.878], "face": "(001)", "cells_in_the_ending": 1, "outer_planes_before_relaxing": "O, BiGa at 1.2 Å, O₂ at 2.0 Å, O₂ at 3.0 Å (the cut goes through a plane of O₂, and leaves it partly filled, with O)", "on_the_relaxed_bare_face": "each element's outermost atom lies at a depth of 0.0 Å for O, 1.0 Å for Bi and 1.3 Å for Ga", "hse06_gap_eV": 2.94, "r2scan_rvv10_gap_without_spin_orbit_coupling_eV": 2.34, "spin_orbit_coupling_included": true, "bare_ionisation_energy_eV": 7.15, "bare_electron_affinity_eV": 4.2}, "film": {"formula": "Nb", "space_group": "Im-3m", "lattice_lengths_A": [3.294, 3.294, 3.294], "face": "(100)", "cells_in_the_ending": 1, "outer_planes_before_relaxing": "Nb, Nb at 1.6 Å", "note": "The lattice lengths are the unstrained crystal's, and the bare levels the strained film's.", "bare_work_function_eV": 3.61}, "fit": "5 cells of Nb(100) on 2 of BiGaO₃(001), with [012] along [1-10], in 55.7 Å² and 115 atoms; the film is strained by +3.9% and −1.3% in the plane and −1.4% along its normal", "values": {"electron_barrier_eV": 0.45, "hole_barrier_eV": 2.49, "work_of_separation_J_per_m2": 2.2, "shortest_distance_across_A": 1.99, "interface_dipole_eV": -1.04}, "standard_errors": {}, "definitions": {"electron_barrier_eV": "The substrate's conduction edge less the Fermi level.", "hole_barrier_eV": "The Fermi level less the substrate's valence edge.", "work_of_separation_J_per_m2": "The energy to part the interface into two relaxed slabs, with the film still strained.", "shortest_distance_across_A": "The shortest distance between an atom of the substrate and one of the film.", "interface_dipole_eV": "How far joining raises the film's levels against the substrate's, from where a common vacuum level puts them."}, "search": ["the learned potential PET-MAD, with D3's dispersion, relaxed 32 placings, and has a work of separation of 2.42 J/m² for this one", "BiGaO₃ ends, before relaxing and in one cell of its face, in O, BiGa at 1.2 Å, O₂ at 2.0 Å, O₂ at 3.0 Å (the cut goes through a plane of O₂, and leaves it partly filled, with O)"], "other_endings": [], "bonding": "shortest distance across 1.99 Å (Nb–O, the film's atom first); contacts within 1.17 times their covalent radii and 0.7 Å of both atoms' shortest: Nb–O 10.8 per nm² at 1.99–2.24 Å, Nb–Ga 1.8 per nm² at 2.90 Å", "structure": {"cell_A": [[5.143, 5.413, 0.0], [-5.143, 5.413, 0.0], [0.0, 0.0, 44.8]], "symbols": "O Ga Bi O O O O Bi Ga O O Ga Bi O O O O Bi Ga O O Ga Bi O O O O Bi Ga O O Ga Bi O O O O Bi Ga O O Ga Bi O O O O Bi Ga O O Ga Bi O O O O Bi Ga O O Ga Bi O O O O Bi Ga O O Ga Bi O O O O Bi Ga O Nb Nb Nb Nb Nb Nb Nb Nb Nb Nb Nb Nb Nb Nb Nb Nb Nb Nb Nb Nb Nb Nb Nb Nb Nb Nb Nb Nb Nb Nb Nb Nb Nb Nb Nb", "substrate_atoms": 80, "positions_from_the_learned_potential_A": [[-1.75, 8.44, 7.17], [-2.43, 7.45, 8.51], [-0.27, 4.15, 8.18], [0.92, 2.18, 8.82], [-1.51, 5.96, 9.1], [-1.52, 8.67, 9.79], [0.88, 4.85, 10.29], [-0.08, 1.34, 10.59], [2.45, 4.16, 10.94], [1.88, 2.68, 11.95], [-1.83, 5.4, 12.01], [-2.57, 6.77, 13.06], [-0.0, 4.06, 13.33], [-3.96, 5.93, 13.95], [-1.19, 7.61, 13.95], [3.96, 4.9, 14.96], [1.19, 3.22, 14.96], [-0.0, 1.35, 15.58], [2.57, 4.06, 15.84], [-1.85, 8.12, 16.92], [-3.29, 5.41, 16.92], [-2.57, 6.77, 18.0], [-0.0, 4.06, 18.27], [1.19, 2.19, 18.89], [-1.19, 5.93, 18.89], [-1.19, 8.63, 19.9], [1.19, 4.9, 19.9], [-0.0, 1.35, 20.52], [2.57, 4.06, 20.78], [1.85, 2.75, 21.9], [-1.84, 5.41, 21.88], [-2.69, 6.7, 22.9], [-0.09, 3.97, 23.32], [-4.24, 5.91, 23.55], [-1.54, 7.6, 24.05], [3.76, 4.81, 24.61], [1.03, 3.09, 25.0], [-0.12, 1.06, 25.44], [2.86, 3.41, 25.52], [-2.71, 6.43, 27.69], [-1.75, 3.03, 7.17], [2.71, 7.45, 8.51], [-0.27, 9.56, 8.18], [0.92, 7.59, 8.82], [3.63, 5.96, 9.1], [-1.52, 3.26, 9.79], [-4.26, 4.85, 10.29], [-0.08, 6.75, 10.59], [-2.69, 4.16, 10.94], [1.88, 8.09, 11.95], [3.31, 5.4, 12.01], [2.57, 6.77, 13.06], [-0.0, 9.47, 13.33], [1.19, 5.93, 13.95], [-1.19, 2.19, 13.95], [-1.19, 4.9, 14.96], [1.19, 8.63, 14.96], [-0.0, 6.77, 15.58], [-2.57, 4.06, 15.84], [-1.85, 2.71, 16.92], [1.85, 5.41, 16.92], [2.57, 6.77, 18.0], [-0.0, 9.47, 18.27], [1.19, 7.61, 18.89], [3.96, 5.93, 18.89], [-1.19, 3.22, 19.9], [-3.96, 4.9, 19.9], [-0.0, 6.77, 20.52], [-2.57, 4.06, 20.78], [1.95, 8.13, 21.92], [3.3, 5.42, 21.85], [2.47, 6.65, 22.96], [-0.06, 9.35, 23.11], [0.91, 5.9, 23.62], [-1.56, 2.12, 24.22], [-1.41, 4.79, 24.89], [1.04, 8.55, 24.8], [-0.09, 6.65, 25.52], [-2.43, 3.34, 25.62], [1.84, 5.56, 26.58], [-1.71, 4.76, 37.63], [0.35, 5.85, 36.2], [-0.68, 8.02, 34.55], [0.35, 5.86, 32.91], [-0.68, 8.02, 31.29], [0.32, 5.9, 29.64], [-1.09, 7.91, 28.03], [1.38, 3.68, 37.63], [3.43, 4.77, 36.2], [2.41, 6.94, 34.55], [3.44, 4.77, 32.91], [2.41, 6.95, 31.25], [3.4, 4.77, 29.63], [2.48, 6.9, 27.93], [2.4, 6.93, 37.63], [-0.68, 2.6, 36.2], [-1.71, 4.77, 34.55], [-0.68, 2.61, 32.91], [-1.72, 4.71, 31.28], [-0.63, 2.61, 29.63], [-1.76, 4.64, 28.06], [0.35, 0.43, 37.63], [-2.74, 6.94, 36.2], [1.38, 3.69, 34.55], [-2.74, 6.94, 32.91], [1.36, 3.76, 31.28], [-2.78, 6.95, 29.8], [1.37, 4.13, 27.88], [-0.68, 8.01, 37.63], [1.38, 9.1, 36.2], [0.35, 0.44, 34.55], [1.38, 9.1, 32.91], [0.33, 0.43, 31.3], [1.33, 9.07, 29.59], [0.44, 0.5, 28.21]], "relaxed_positions_A": [[-1.75, 8.44, 7.17], [-2.43, 7.45, 8.51], [-0.27, 4.15, 8.18], [0.92, 2.18, 8.82], [-1.51, 5.96, 9.1], [-1.52, 8.67, 9.79], [0.88, 4.85, 10.29], [-0.08, 1.34, 10.59], [2.45, 4.16, 10.94], [1.88, 2.68, 11.95], [-1.83, 5.4, 12.01], [-2.57, 6.77, 13.06], [0.0, 4.06, 13.33], [-3.96, 5.93, 13.95], [-1.19, 7.61, 13.95], [3.96, 4.9, 14.96], [1.19, 3.22, 14.96], [0.0, 1.35, 15.58], [2.57, 4.06, 15.84], [-1.85, 8.12, 16.92], [-3.29, 5.41, 16.92], [-2.57, 6.77, 18.0], [0.0, 4.06, 18.27], [1.19, 2.19, 18.89], [-1.19, 5.93, 18.89], [-1.19, 8.63, 19.9], [1.19, 4.9, 19.9], [0.0, 1.35, 20.52], [2.57, 4.06, 20.78], [1.86, 2.73, 21.87], [-1.84, 5.41, 21.86], [-2.69, 6.69, 22.9], [-0.08, 3.95, 23.34], [-4.28, 5.93, 23.47], [-1.56, 7.59, 24.06], [3.73, 4.83, 24.57], [1.02, 3.13, 25.03], [-0.18, 1.04, 25.46], [2.86, 3.43, 25.54], [-2.7, 6.49, 27.64], [-1.75, 3.03, 7.17], [2.71, 7.45, 8.51], [-0.27, 9.56, 8.18], [0.92, 7.59, 8.82], [3.63, 5.96, 9.1], [-1.52, 3.26, 9.79], [-4.26, 4.85, 10.29], [-0.08, 6.75, 10.59], [-2.69, 4.16, 10.94], [1.88, 8.09, 11.95], [3.31, 5.4, 12.01], [2.57, 6.77, 13.06], [0.0, 9.47, 13.33], [1.19, 5.93, 13.95], [-1.19, 2.19, 13.95], [-1.19, 4.9, 14.96], [1.19, 8.63, 14.96], [0.0, 6.77, 15.58], [-2.57, 4.06, 15.84], [-1.85, 2.71, 16.92], [1.85, 5.41, 16.92], [2.57, 6.77, 18.0], [0.0, 9.47, 18.27], [1.19, 7.61, 18.89], [3.96, 5.93, 18.89], [-1.19, 3.22, 19.9], [-3.96, 4.9, 19.9], [0.0, 6.77, 20.52], [-2.57, 4.06, 20.78], [1.94, 8.11, 21.89], [3.3, 5.43, 21.83], [2.48, 6.66, 22.95], [-0.06, 9.37, 23.11], [0.91, 5.92, 23.6], [-1.54, 2.14, 24.18], [-1.41, 4.8, 24.87], [1.03, 8.56, 24.79], [-0.08, 6.64, 25.49], [-2.44, 3.35, 25.64], [1.83, 5.61, 26.56], [-1.75, 4.71, 37.58], [0.3, 5.8, 36.15], [-0.72, 7.97, 34.5], [0.31, 5.8, 32.86], [-0.7, 8.04, 31.23], [0.32, 5.94, 29.62], [-1.08, 7.99, 28.04], [1.33, 3.62, 37.58], [3.39, 4.71, 36.15], [2.36, 6.88, 34.5], [3.39, 4.72, 32.86], [2.38, 6.96, 31.2], [3.41, 4.8, 29.59], [2.6, 6.93, 27.9], [2.36, 6.87, 37.58], [-0.72, 2.55, 36.15], [-1.75, 4.72, 34.5], [-0.72, 2.55, 32.86], [-1.73, 4.74, 31.28], [-0.64, 2.67, 29.63], [-1.76, 4.73, 28.06], [0.3, 0.38, 37.58], [-2.78, 6.88, 36.15], [1.34, 3.63, 34.5], [-2.78, 6.88, 32.86], [1.34, 3.75, 31.24], [-2.77, 6.99, 29.77], [1.35, 4.19, 27.88], [-0.73, 7.96, 37.58], [1.33, 9.04, 36.15], [0.31, 0.39, 34.5], [1.33, 9.05, 32.86], [0.31, 0.43, 31.26], [1.35, 9.09, 29.56], [0.47, 0.52, 28.2]], "largest_force_eV_per_A": 0.071}, "notes_on_the_results": {"warnings": ["BiGaO₃'s bare levels, and so the dipole, are those of its partly filled plane, and may be far from a real surface's. So may the line-up, where the crystals hardly bond.", "The joined cell has rearranged, moving an atom of O in BiGaO₃ by 1.5 Å, and another search could end elsewhere.", "The crystals have begun to react or mix, and the values include that. These atoms have lost at least half of their shortest bonds to their own crystal, and are bonded to the other: 2 O of BiGaO₃ (from Ga to Nb)."]}, "run_times": ["structure search with the learned potential PET-MAD and D3 (115 atoms): 257 s on 16 vCPUs (AMD EPYC).", "r²SCAN+rVV10 potentials and edges of a bulk crystal in our DFT code (20 atoms): 7 s on 16 vCPUs (AMD EPYC).", "HSE06 band edges of a bulk crystal in our DFT code (20 atoms): 26 s on 60 vCPUs (AMD EPYC).", "r²SCAN+rVV10 relaxation of a slab in our DFT code, 3 runs (35 to 115 atoms): 22 to 266 s each on 16 vCPUs (AMD EPYC).", "r²SCAN+rVV10 single point of a slab in our DFT code, 3 runs (35 to 115 atoms): 17 to 238 s each on 16 vCPUs (AMD EPYC)."]}